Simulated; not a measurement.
{"subject": "Segregation of Pt to the Σ11 (113)[1-10] symmetric tilt boundary of Ir (fcc)", "series": ["Guests at the Σ11 (113)[1-10] symmetric tilt boundary of Ir (fcc), in which the guest changes", "Pt at the grain boundaries of Ir (fcc), in which the boundary changes", "Pt at the Σ11 (113)[1-10] symmetric tilt boundary of fcc metals, in which the host changes"], "method": "Plane-wave PAW r²SCAN, at a cutoff of 570 eV, with no spin–orbit coupling, zero-point energy or entropy. The periodic cell has 154 sites and one guest for every 0.86 nm² of the boundary, 9.0 Å from its images. Its size is fixed, and its second boundary, whose atoms are held, is 12.9 Å away. The learned potential PET-MAD proposed forms at the boundary from 19 starts. r²SCAN relaxed 4 of those forms, mostly the likeliest to be lowest. The perfect crystal, in a cell of 108 sites, was searched likewise. The starts had the guest both on sites and in holes, and an atom that it replaces goes to the perfect crystal. A guest beside a vacancy wasn't tried, and a large one may lie lower there. Relaxations ran to 0.015 eV/Å, looser than the program's default, on 4 k-points with a Gaussian smearing of 0.25 eV. Each energy is a single point on 28 k-points, at a smearing of 0.15 eV, with a search for lower electronic states, extrapolated to no smearing. In those the program solves a few k-points and interpolates to the rest, which isn't its default, and the search's trials take a coarser mesh. The other cells' meshes are about as dense. The other methods are such single points on r²SCAN's lowest structures, scaled to their own volume of Ir: PBEsol (330 eV, lengths × 0.9959) and RPBE (330 eV, lengths × 1.011). Neighbours are an element's atoms up to 1.25 times as far as its nearest. A segregation energy is a form's energy less that of the guest's lowest form in the perfect crystal, so a negative one means that the boundary binds it. Whether the guest would dissolve or precipitate isn't tested.", "known_errors": "In our tests on 14 cases in metals, twice the area moved the lowest segregation energy by 0.04 eV on average (6% of the mean size, and at most 0.20 eV), and the change in the work of separation by 0.05 eV on average (5% of the mean size, and at most 0.39 eV). Harder searches on other potentials found a form over 0.05 eV lower, in the bulk or at the boundary, in none of 40 random cases, and on the faces in 1 of 40.", "lab_check": "This sort missed its lab check, of segregation energies in metals. Differences between guests' enthalpies in one metal were off by 0.43 eV, or 139% of their measured size. The median of three of our higher-energy boundaries stood for a polycrystal. Ours is the lowest site's energy at 0 K, while a measurement is made hot, and averages over many sites.", "clean_boundary": {"method": "r²SCAN", "crystal": "fcc", "sigma": 11, "disorientation_deg": 50.48, "energy_J_m2": 0.605, "excess_volume_A": 0.13, "work_of_separation_J_m2": 5.66, "roomiest_hole_radius_A": 2.08, "roomiest_hole_radius_in_the_bulk_A": 1.92, "repeat_in_coincidence_cells": 1, "found_by": "A search of 2,755 trials on interatomic potentials, ranked by the learned PET-MAD, varied the grains' slide, the boundary's number of atoms and its repeat, at the crystal's composition. r²SCAN relaxed the lowest candidates, and this is the lowest of those that ended soundly, or the simplest that ties with it."}, "in_the_perfect_crystal": [{"form": "in place of Ir", "r²SCAN": {"site_without_the_guest": {"neighbours": "12 Ir at a mean 2.72 Å", "Voronoi_volume_A3": 14.2}, "guest_to_neighbours_A": {"Ir": [2.74, 2.74, 2.74, 2.74, 2.74, 2.74, 2.74, 2.74, 2.74, 2.74, 2.74, 2.74]}, "guest_Voronoi_volume_A3": 14.5, "largest_move_of_the_host_A": 0.02, "guest_Bader_charge_e": -0.17}}], "at_the_boundary": [{"form": "in place of Ir, on the plane (the roomiest site)", "such_places_per_nm2": 8.16, "r²SCAN": {"site_without_the_guest": {"neighbours": "12 Ir at a mean 2.75 Å", "Voronoi_volume_A3": 15.0}, "guest_to_neighbours_A": {"Ir": [2.74, 2.74, 2.76, 2.76, 2.76, 2.77, 2.78, 2.78, 2.8, 2.8, 2.8, 2.81]}, "guest_Voronoi_volume_A3": 15.4, "largest_move_of_the_host_A": 0.03, "guest_Bader_charge_e": -0.18, "segregation_energy_eV": -0.18}}, {"form": "in place of Ir, 1.3 Å from the plane", "such_places_per_nm2": 16.32, "r²SCAN": {"site_without_the_guest": {"neighbours": "11 Ir at a mean 2.70 Å", "Voronoi_volume_A3": 14.6}, "guest_to_neighbours_A": {"Ir": [2.59, 2.7, 2.7, 2.71, 2.72, 2.72, 2.73, 2.73, 2.78, 2.78, 2.81]}, "guest_Voronoi_volume_A3": 15.0, "largest_move_of_the_host_A": 0.03, "guest_Bader_charge_e": -0.17, "segregation_energy_eV": -0.11}}, {"form": "in place of Ir, 3.6 Å from the plane (the tightest site)", "such_places_per_nm2": 16.32, "r²SCAN": {"site_without_the_guest": {"neighbours": "12 Ir at a mean 2.71 Å", "Voronoi_volume_A3": 14.1}, "guest_to_neighbours_A": {"Ir": [2.7, 2.7, 2.72, 2.72, 2.72, 2.73, 2.73, 2.74, 2.74, 2.76, 2.77, 2.77]}, "guest_Voronoi_volume_A3": 14.4, "largest_move_of_the_host_A": 0.03, "guest_Bader_charge_e": -0.17, "segregation_energy_eV": 0.01}}, {"form": "in place of Ir, 2.3 Å from the plane", "such_places_per_nm2": 16.32, "r²SCAN": {"site_without_the_guest": {"neighbours": "12 Ir at a mean 2.72 Å", "Voronoi_volume_A3": 14.3}, "guest_to_neighbours_A": {"Ir": [2.7, 2.7, 2.71, 2.74, 2.74, 2.75, 2.75, 2.76, 2.76, 2.77, 2.77, 2.77]}, "guest_Voronoi_volume_A3": 14.6, "largest_move_of_the_host_A": 0.03, "guest_Bader_charge_e": -0.17, "segregation_energy_eV": 0.01}}], "lowest_form": {"segregation_energy_eV": {"r²SCAN": -0.18, "PBEsol": -0.18, "RPBE": -0.17}, "agreement": "The methods agree on the sign. In r²SCAN, PBEsol and RPBE the boundary binds the guest. They span 0.01 eV, or 6% of the largest."}, "cohesion": {"method": "The cell is parted at the weakest cut that was found for the clean boundary (others may be as weak) by 13 Å of vacuum, with a dipole correction, and relaxed. The change in the work of separation is the guest's energy on the faces less that in its lowest form at the boundary (Rice and Wang's measure), so a positive one strengthens it and a negative one embrittles it. This is ideal brittle parting, with no plasticity, and it matters only as far as the guest gathers there. r²SCAN relaxed 3 of the potential's forms on the faces.", "lab_check": "This sort passed its lab check, of the sign of a guest's effect on cohesion in metals. Most of those measurements are loose, and the size of the change is unchecked.", "with_the_guest_in_its_lowest_form_on_or_just_under_either_face": {"form": "in place of Ir, in the outermost plane of a face", "r²SCAN": {"site_without_the_guest": {"neighbours": "7 Ir at a mean 2.64 Å"}, "guest_to_neighbours_A": {"Ir": [2.67, 2.67, 2.68, 2.68, 2.71, 2.74, 2.74]}, "largest_move_of_the_host_A": 0.05, "guest_Bader_charge_e": -0.22, "change_in_work_function_eV": 0.01, "segregation_energy_eV": -0.77}, "change_in_work_of_separation_eV_per_guest": {"r²SCAN": -0.59, "PBEsol": -0.61, "RPBE": -0.59}, "at_this_coverage": {"r²SCAN": {"J_m2": -0.11, "percent_of_the_clean_work": -1.9}}, "agreement": "The methods agree on the sign. In r²SCAN, PBEsol and RPBE it lowers the work of separation of the boundary. They span 0.02 eV, or 3% of the largest."}, "with_the_guest_left_where_that_cut_finds_it": "the same form"}, "structure": {"about": "The lowest form at the boundary, relaxed in r²SCAN, in Å, from the guest outwards. The boundary is normal to z.", "cell": [[9.516, -4.509, 0.0], [0.0, 9.017, 0.0], [0.0, 0.0, 25.764]], "atoms": "Pt 0.00 0.00 0.00; Ir -2.74 0.03 0.00; Ir 2.74 0.03 0.00; Ir 1.37 -0.40 -2.37; Ir 1.37 -0.41 2.37; Ir -1.37 -0.40 -2.36; Ir -1.37 -0.41 2.37; Ir 0.00 -2.46 -1.29; Ir 0.00 -2.46 1.30; Ir 1.36 2.08 -1.29; Ir 1.37 2.08 1.29; Ir -1.37 2.08 1.29; Ir -1.37 2.08 -1.29; Ir 2.71 -2.44 -1.29; Ir -2.72 -2.44 -1.29; Ir 2.72 -2.44 1.29; Ir -2.72 -2.44 1.29; Ir 0.00 1.65 -3.55; Ir 0.00 1.64 3.55; Ir 1.37 -4.47 0.00; Ir 4.07 -0.40 -2.34; Ir 4.08 -0.40 2.35; Ir -4.08 -0.40 2.35; Ir -4.08 -0.40 -2.34; Ir 0.00 4.10 2.34; Ir 0.00 4.11 -2.34; Ir -1.37 4.54 0.00; Ir 4.08 2.07 -1.29; Ir 4.08 2.06 1.29; Ir -4.08 2.06 1.29; Ir -4.08 2.07 -1.29; Ir 1.36 -2.86 -3.56; Ir -1.36 -2.86 -3.56; Ir 1.36 -2.86 3.56; Ir -1.36 -2.86 3.56; Ir 0.00 -0.81 -4.70; Ir 0.00 -0.81 4.70; Ir 2.72 1.65 -3.56; Ir -2.72 1.65 -3.56; Ir 2.72 1.65 3.56; Ir -2.72 1.65 3.56; Ir -2.72 4.10 2.34; Ir -2.72 4.11 -2.34; Ir 2.72 -0.80 -4.69; Ir -2.72 -0.80 -4.69; Ir 2.72 -0.80 4.70; Ir -2.72 -0.80 4.69; Ir 4.08 -4.47 0.00; Ir 2.71 -4.91 -2.34; Ir 2.72 -4.91 2.35; Ir -4.09 4.54 0.00; Ir 4.07 -2.86 -3.56; Ir 4.07 -2.86 3.56; Ir 1.36 3.70 -4.70; Ir -1.36 3.70 -4.70; Ir 1.36 3.70 4.70; Ir -1.36 3.70 4.70; Ir 1.35 1.24 -5.86; Ir -1.36 1.24 -5.86; Ir 1.36 1.24 5.87; Ir -1.36 1.24 5.87; Ir 0.00 -3.27 -5.87; Ir 0.00 -3.27 5.87; Ir -4.08 3.70 -4.70; Ir -4.08 3.70 4.70; Ir 2.71 -3.27 -5.87; Ir 2.72 -3.27 5.87; Ir 4.07 1.24 -5.87; Ir 1.36 -1.22 -7.02; Ir -1.36 -1.22 -7.02; Ir 4.08 1.24 5.87; Ir 1.36 -1.22 7.02; Ir -4.08 1.24 -5.87; Ir -1.36 -1.22 7.02; Ir -4.08 1.24 5.87; Ir 0.00 3.29 -7.02; Ir 0.00 3.29 7.02; Ir 4.08 -5.31 -4.70; Ir 4.08 -5.31 4.70; Ir -4.08 6.15 -3.56; Ir -4.08 6.15 3.56; Ir 4.08 -1.22 -7.01; Ir -4.08 -1.22 -7.01; Ir 4.08 -1.22 7.02; Ir -4.08 -1.22 7.02; Ir -2.72 3.29 -7.02; Ir -2.72 3.29 7.02; Ir 0.00 0.83 -8.19; Ir 0.00 0.83 8.19; Ir -2.72 5.75 5.87; Ir -2.72 5.75 -5.87; Ir 2.71 0.83 -8.19; Ir -2.72 0.83 -8.19; Ir 2.72 0.83 8.19; Ir -2.72 0.83 8.19; Ir 1.36 -3.68 -8.19; Ir -1.36 -3.68 -8.19; Ir 1.36 -3.68 8.19; Ir -1.36 -3.68 8.19; Ir 2.72 -5.73 -7.02; Ir 2.72 -5.73 7.02; Ir 0.00 -1.62 -9.32; Ir 0.00 -1.62 9.33; Ir 2.72 -1.62 -9.32; Ir -2.72 -1.62 -9.32; Ir 2.72 -1.62 9.33; Ir -2.72 -1.62 9.33; Ir 1.35 2.89 -9.32; Ir -1.36 2.89 -9.32; Ir 4.07 -3.68 -8.19; Ir 1.36 2.88 9.33; Ir -1.36 2.88 9.33; Ir 4.08 -3.68 8.19; Ir -4.08 2.89 -9.33; Ir -4.08 2.88 9.33; Ir -4.08 5.34 8.19; Ir -4.08 5.34 -8.19; Ir 1.36 0.43 -10.54; Ir -1.36 0.43 -10.54; Ir 1.36 0.43 10.54; Ir -1.36 0.43 10.54; Ir 0.00 -4.08 -10.54; Ir 0.00 -4.08 10.54; Ir 4.08 0.43 -10.54; Ir -4.08 0.43 -10.54; Ir 4.08 0.43 10.54; Ir -4.08 0.43 10.54; Ir 2.72 -4.08 -10.54; Ir 2.72 -4.08 10.54; Ir 1.36 -2.04 -11.59; Ir -1.36 -2.04 -11.59; Ir 1.36 -2.04 11.59; Ir 0.00 2.47 -11.59; Ir -1.36 -2.04 11.59; Ir 0.00 2.47 11.59; Ir 4.07 -6.13 -9.33; Ir 4.08 -6.13 9.33; Ir -2.72 4.93 -10.54; Ir -2.72 4.93 10.54; Ir 2.72 2.47 -11.59; Ir -2.72 2.47 -11.59; Ir 2.72 2.47 11.59; Ir -2.72 2.47 11.59; Ir 4.08 -2.04 -11.59; Ir -4.08 -2.04 -11.59; Ir 4.08 -2.04 11.59; Ir -4.08 -2.04 11.59; Ir 0.00 -0.01 -12.88; Ir 2.72 -0.01 -12.88; Ir -2.72 -0.01 -12.88; Ir -1.36 4.50 -12.88; Ir 1.36 -4.52 -12.88; Ir -4.08 4.50 -12.88; Ir 4.08 -4.52 -12.88"}, "run_times": ["relaxations with the learned potential PET-MAD, which propose the guest's sites, 3 runs (108 to 154 atoms): 99 to 169 s each on 16 vCPUs (AMD EPYC, Intel Xeon).", "r²SCAN relaxation, 3 runs (108 to 109 atoms): 135 to 336 s each on 8 vCPUs (AMD EPYC, AMD EPYC 9755).", "r²SCAN single point, with a search for lower electronic states, in the DFT code, 5 runs (108 to 154 atoms): 302 to 2,428 s each on 16 vCPUs (AMD EPYC, AMD EPYC 9755).", "r²SCAN single point, with a search for lower electronic states, in the DFT code, 4 runs (108 to 155 atoms): 46 to 133 s each on one H100.", "PBEsol stresses of the perfect crystal, for its lattice, in the DFT code (1 atoms): 5 s on 16 vCPUs (AMD EPYC).", "PBEsol single point, with a search for lower electronic states, in the DFT code, 2 runs (108 atoms): 139 to 207 s each on 8 vCPUs (AMD EPYC, AMD EPYC 9755).", "RPBE stresses of the perfect crystal, for its lattice, in the DFT code (1 atoms): 5 s on 16 vCPUs (AMD EPYC).", "RPBE single point, with a search for lower electronic states, in the DFT code, 2 runs (108 atoms): 145 to 215 s each on 8 vCPUs (AMD EPYC, Intel Xeon 6975P-C).", "r²SCAN relaxation, 5 runs (154 to 155 atoms): 15 to 28 s each on one H100.", "r²SCAN relaxation, 5 runs (154 atoms): 153 to 456 s each on 16 vCPUs (AMD EPYC, Intel Xeon, Intel Xeon Platinum 8488C).", "PBEsol single point, with a search for lower electronic states, in the DFT code, 2 runs (154 atoms): 28 to 33 s each on one H100.", "PBEsol single point, with a search for lower electronic states, in the DFT code (154 atoms): 652 s on 16 vCPUs (AMD EPYC).", "RPBE single point, with a search for lower electronic states, in the DFT code, 2 runs (154 atoms): 27 to 33 s each on one H100.", "RPBE single point, with a search for lower electronic states, in the DFT code (154 atoms): 777 s on 16 vCPUs (AMD EPYC).", "r²SCAN relaxation (154 atoms): 16 s on one H200.", "r²SCAN single point, with a search for lower electronic states, in the DFT code (154 atoms): 114 s on one H200.", "PBEsol single point, with a search for lower electronic states, in the DFT code (154 atoms): 40 s on one H200.", "RPBE single point, with a search for lower electronic states, in the DFT code (154 atoms): 35 s on one H200."]}